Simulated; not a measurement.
{"property": "nucleation of a metal on a surface: a small cluster", "metal": "Ru", "atoms": 3, "substrate": "bare InP(110)", "series": ["Ru clusters on bare InP(110), by the number of atoms", "Clusters of 3 atoms on bare InP(110), by the metal", "Clusters of 3 Ru atoms, by the substrate"], "slab": "The slab was cut from the bulk crystal, with 5 atomic layers and a bare, relaxed back. The lowest 2 are held. Its cell has 60 atoms.", "method": "Plane-wave PAW DFT, with a dipole correction, a 2×2 k-mesh shifted off Γ and 0.03 eV of Gaussian smearing, from which the energies are extrapolated to none. r²SCAN+rVV10 (cutoff 450 eV) chose the structures. PBEsol (420 eV) and rev-vdW-DF2 (420 eV) relaxed those again wherever they give a value, with no wider search. All are on r²SCAN+rVV10's lattice. In the DFT code each final energy had a search for lower electronic states with collinear spins, which doesn't try every magnetic order. There is no spin–orbit, zero-point or thermal term, and no vibrations were calculated. The free atom is in each method's lowest state, which needn't be the real atom's.", "search": "The learned potentials PET-MAD-S v1.6.0 and PET-OMat-S v1.0.0 (with D3) and a third one relaxed 594 random, grown and altered starts, some of them as deep as the lone adatom, and any that split or came within 4.3 Å of its periodic image was dropped. r²SCAN+rVV10 at 450 eV on a 1×1 k-mesh shifted off Γ began to relax 15 of their low structures, and went on with 6, of which 2 had the full settings. A potential also chose some of the relaxations' steps, but every structure here ends on DFT's own forces (at most 0.06 eV/Å, or 0.08 in the other relaxed methods). The lone adatom was relaxed from a structure that another search had found.", "definitions": "On the learned potentials most of this metal's clusters break bonds of this surface, so flat and heaped ones aren't compared. The energies are of the lowest structure that was met by relaxing clusters onto the surface, and include any reaction, so the binding against free atoms is only a lower bound. A positive binding is a gain.", "known_errors": "This method missed our own marks against measurements. In r²SCAN+rVV10, dimers' binding on metals had a median error of 47% (0.09 eV; always guessing the measured median gives 34%), too strong in 6 of 14, with the right sign in 10 of 11 changes over 0.1 eV. Lone atoms' binding, nearly all on metals, had a median error of 26% (0.53 eV; always guessing the measured median gives 15%), too strong in 21 of 26, with the right sign in 48 of 62 changes over 0.1 eV. Whether the flat cluster of six is the lower gave the observed wetting in 50 of 59 pairs, and wrongly said 'wets' in 9 and 'does not wet' in 0, while guessing that metals alone are wetted gets 50. No nitride, silica or passivated face was among these. A search of twice the effort from another seed, on 5 random pairs of this sort, ended over 0.1 eV lower for 3 of 10 structures and as much higher for 1 (by at most 0.6 eV, or 4% of that one's binding against free atoms).", "doubts": ["Some of these results are doubtful; see the notes after them."], "energies_eV": {"binding per atom, against lone adatoms": {"r²SCAN+rVV10": 0.88, "PBEsol": 1.01, "rev-vdW-DF2": 0.69}, "energy per atom over the bulk metal": {"r²SCAN+rVV10": 0.9, "PBEsol": 0.63, "rev-vdW-DF2": 0.67}, "binding per atom, against free atoms": {"r²SCAN+rVV10": 5.77, "PBEsol": 7.14, "rev-vdW-DF2": 6.49}}, "agreement_on_the_sign": {"binding per atom, against lone adatoms": "all 3 methods agree"}, "structures_in_r²SCAN+rVV10": {"surface_cell_ang": [[12.49, 0.0], [0.0, 11.77]], "lowest": {"shape": "planar", "distances_between_neighbours_ang": [2.7, 2.78, 2.89], "each_atom's_nearest_in_the_slab_ang": ["P 2.34, P 2.42, P 2.43, P 2.43, In 2.58", "P 2.20, P 2.33, P 2.37", "P 2.22, P 2.25, P 2.26, P 2.34"], "heights_over_the_clean_slab's_highest_atom_but_H_ang": [-0.89, -0.68, -0.3], "slab_bonds_parted": {"In–P": 6}, "largest_move_of_a_slab_atom_but_H_ang": 3.4, "bader_charge_e": -0.38, "atoms'_Hirshfeld_moments_muB": [0.0, 0.0, 0.0], "moment_of_the_cell_muB": 0.0, "highest_filled_and_lowest_empty_level_on_the_mesh_from_the_vacuum_eV": [-4.8, -4.07], "binding_within_the_cluster_lifted_off_and_frozen_eV": 4.73, "binding_of_that_frozen_cluster_to_the_slab_eV": 12.59, "distance_to_its_periodic_image_ang": 9.1, "atoms_from_its_middle_ang": ["Ru 1.59 0.15 -0.27", "Ru -0.59 -1.44 -0.05", "Ru -1.00 1.29 0.32"], "nearest_slab_atoms_ang": ["P -1.20 -0.38 1.78", "P -0.33 0.29 -1.59", "P 0.96 2.40 0.37", "P -2.67 2.91 0.58", "P 1.55 -2.04 0.78", "P 3.41 -0.22 -1.82", "In 3.75 1.42 0.32", "In -1.74 -3.82 -0.03", "In -2.67 -1.42 -1.74", "In 1.52 -2.06 -1.86", "In 1.19 0.71 2.54"]}}, "lone_adatom": {"binding_against_the_free_atom_eV": {"r²SCAN+rVV10": 4.9, "PBEsol": 6.13, "rev-vdW-DF2": 5.79}, "in_r²SCAN+rVV10": {"each_atom's_nearest_in_the_slab_ang": ["P 2.23, P 2.25, P 2.25"], "heights_over_the_clean_slab's_highest_atom_but_H_ang": [-0.45], "slab_bonds_parted": {"In–P": 3}, "largest_move_of_a_slab_atom_but_H_ang": 3.24, "bader_charge_e": -0.06, "atoms'_Hirshfeld_moments_muB": [0.0], "moment_of_the_cell_muB": 0.0, "highest_filled_and_lowest_empty_level_on_the_mesh_from_the_vacuum_eV": [-4.74, -4.0]}}, "free_atom's_unpaired_electrons": {"r²SCAN+rVV10": 4.0, "PBEsol": 4.0, "rev-vdW-DF2": 4.0, "HSE06+D3(BJ)": 4.0}, "bulk_metal_cohesive_energy_eV": {"r²SCAN+rVV10": 6.67, "PBEsol": 7.77, "rev-vdW-DF2": 7.16}, "clean_slab_in_r²SCAN+rVV10": {"band_edges_from_the_vacuum_on_a_2x2_mesh_through_Gamma_eV": [-5.41, -4.07]}, "other_runs": "Those of the lone adatom, the clean slab and the other references are in this pair's record of two atoms, and each smaller cluster's in its own.", "notes_on_the_results": {"doubts": ["Under the lowest cluster of 2, a slab atom over 4.5 Å away moved by 0.6 Å, so its energy may include a change of the surface itself.", "An atom of the lowest cluster of 2 lies 0.6 Å below the slab's highest atom but H, and so in the surface or a hollow of it.", "An atom of the lowest cluster lies 0.9 Å below the slab's highest atom but H, and so in the surface or a hollow of it.", "On the learned potentials, bonds of the slab parted under 78% of the clusters of four that were let down on it. Such structures are many, so a lower one may well have been missed, for the lone adatom too.", "The program questioned the state or energy of the lone adatom in HSE06+D3(BJ) (dispersion_reference_change)."]}, "run_times": ["relaxations with a learned potential, and not DFT, 2 runs (63 atoms): 10 to 25 s each on one shared H100.", "search for a cluster's structures on the learned potential PET-MAD-S v1.6.0 (63 atoms): 1,212 s on 8 vCPUs (AMD EPYC).", "search for a cluster's structures on the learned potential PET-OMat-S v1.0.0 (63 atoms): 834 s on 8 vCPUs (AMD EPYC).", "r²SCAN+rVV10 points of a first look at a cluster, in the DFT code, 4 runs (63 atoms): 197 to 408 s each on 8 vCPUs (AMD EPYC, Intel Xeon).", "r²SCAN+rVV10 points of a first look at a cluster (first steps chosen on PET-MAD-S v1.6.0, corrected to them), in the DFT code, 2 runs (63 atoms): 275 to 291 s each on 8 vCPUs (AMD EPYC).", "r²SCAN+rVV10 points of a first look at a cluster (first steps chosen on PET-OMat-S v1.0.0, corrected to them), in the DFT code, 2 runs (63 atoms): 350 to 401 s each on 8 vCPUs (AMD EPYC).", "r²SCAN+rVV10 points that relax a cluster (first steps chosen on PET-MAD-S v1.6.0, corrected to them), in the DFT code, 2 runs (63 atoms): 90 to 308 s each on 8 vCPUs (Intel Xeon).", "r²SCAN+rVV10 points that relax a cluster, in the DFT code (63 atoms): 95 s on 8 vCPUs (Intel Xeon).", "r²SCAN+rVV10 points that relax a cluster (first steps chosen on PET-OMat-S v1.0.0, corrected to them), in the DFT code (63 atoms): 364 s on 8 vCPUs (Intel Xeon).", "r²SCAN+rVV10 points that relax a cluster, with the search for lower states (first steps chosen on PET-MAD-S v1.6.0, corrected to them), in the DFT code (63 atoms): 507 s on 16 vCPUs (Intel Xeon).", "search for a cluster's structures at the lone adatom's depth, on the learned potential PET-MAD-S v1.6.0, 2 runs (63 atoms): 155 to 280 s each on 16 vCPUs (AMD EPYC).", "search for a cluster's structures at the lone adatom's depth, on the learned potential PET-OMat-S v1.0.0, 2 runs (63 atoms): 76 to 89 s each on 16 vCPUs (AMD EPYC, Intel Xeon).", "r²SCAN+rVV10 points of a first look at a cluster (first steps chosen on PET-MAD-S v1.6.0, corrected to them), in the DFT code, 3 runs (63 atoms): 23 to 36 s each on one H100.", "r²SCAN+rVV10 points of a first look at a cluster (first steps chosen on PET-OMat-S v1.0.0, corrected to them), in the DFT code, 4 runs (63 atoms): 29 to 36 s each on one H100.", "r²SCAN+rVV10 points that relax a cluster (first steps chosen on PET-OMat-S v1.0.0, corrected to them), in the DFT code (63 atoms): 16 s on one H100.", "r²SCAN+rVV10 points that relax a cluster (first steps chosen on PET-MAD-S v1.6.0, corrected to them), in the DFT code (63 atoms): 40 s on one H100.", "r²SCAN+rVV10 points that relax a cluster, with the search for lower states (first steps chosen on PET-OMat-S v1.0.0, corrected to them), in the DFT code (63 atoms): 40 s on one H100.", "PBEsol points that relax a cluster, with the search for lower states (first steps chosen on PET-OMat-S v1.0.0, corrected to them), in the DFT code (63 atoms): 26 s on one H100.", "rev-vdW-DF2 points that relax a cluster, with the search for lower states (first steps chosen on PET-OMat-S v1.0.0, corrected to them), in the DFT code (63 atoms): 26 s on one H100.", "r²SCAN+rVV10 single points of a cluster lifted off its slab, with the search for lower states, in the DFT code (3 atoms): 21 s on one H100."]}